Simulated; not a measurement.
{"formula": "ZrPt7Ge2", "space_group": "I4/mmm", "property": "Bader charges", "method": {"name": "r²SCAN, with Bader's analysis of the density", "program": "our DFT code", "known_error": "In our tests on over 100 crystals, our DFT code's and VASP's mean charges of an element differed by 0.01 e in the median, and by about 0.3 e at most, in perchlorates, where our DFT code's match a calculation with all the electrons."}, "notes": ["Sites are numbered by element in the order of the structure's list, and are given only where an element's atoms differ by 0.05 e or more.", "A Bader charge is not an oxidation state: in a salt it's usually smaller, and in an alloy it also counts how the atoms share the space.", "Our own script averages the atoms' charges, and gives any maximum of the density on a bond between two like atoms of a non-metal or metalloid to those atoms.", "Electrons between the atoms, as in an electride, count as an atom's unless the density has a maximum there.", "The values leave out spin–orbit coupling."], "structure": {"cell": {"a": 4.029, "c": 20.274}, "sites": [["Zr", "2a", 0, 0, 0], ["Pt", "2b", 0, 0, 0.5], ["Pt", "4d", 0, 0.5, 0.25], ["Pt", "8g", 0, 0.5, 0.0991], ["Ge", "4e", 0, 0, 0.3254]], "relaxed_in": "r²SCAN", "starting_structure": "a guess, made by putting other elements into another crystal's structure, and relaxing or resizing it with learned potentials"}, "values": {"mean_charges_e": {"Zr": 1.99, "Pt": -0.52, "Ge": 0.81}, "charges_of_unlike_sites_e": {"Pt1": -0.61, "Pt2": -0.41, "Pt3": -0.54}, "mean_basin_volumes_Å3": {"Zr": 11.4, "Pt": 18.7, "Ge": 11.1}}, "ground_state": {"method": "r²SCAN", "program": "our DFT code", "energy_above_hull_meV_per_atom": 0, "magnetic_order": "none"}, "run_times": {"this_property": ["Our DFT code, r²SCAN single point with Bader charges (10 atoms, 576 k-points): 31 s on 4 vCPUs (AMD EPYC)."]}}